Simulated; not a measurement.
{"material": "P2₁/m V₂O₅(001) on Fm-3m MgS(100)", "family": "junctions of semiconductors and insulators", "design": {"substrate": "MgS", "film": "V2O5", "fit": 1}, "method": "One abrupt interface between two stoichiometric slabs in vacuum, at 0 K, with the film strained to the substrate. Indices are on the axes of each space group's standard setting. Each crystal was relaxed beforehand in r²SCAN+rVV10 in VASP. The learned potential PET-MAD ranked its faces and endings, and with D3 chose the arrangement, and but for magnetic metals and some other magnets set the film's thinning and inner displacements and each slab's far face, which DFT holds as they are. r²SCAN+rVV10 in our DFT code (PAW, 480 eV, dipole correction) relaxed up to 6 Å on each side of the interface, and the same atoms of each slab alone, for up to three pairs of endings. The values are those of the pair with the highest work of separation less the cost of its two cuts, which is the potential's less what the bare slabs gain in DFT. Band edges are those of the unstrained bulk crystals in HSE06, plus any spin–orbit shift from r²SCAN in VASP, lined up by the atoms' potentials in each slab's middle, and followed to the interface along any field there.", "check_against_measurements": {"summary": "The valence offsets were compared with published measurements on 103 pairs, whatever face was measured, and the conduction offsets on 40, many of them derived from measured gaps. They were 0.91 and 0.93 eV off (root mean square). Half of the valence offsets were within 0.38 eV, but 19 missed by over 1 eV, and the worst by 3.9 eV. Sorted afterwards, those with a face that is said to be made neutral by a partly filled plane, or with a warning of a field, did no better than predicting no change, and those with a gap of over 6 eV were about 1.2 eV off. The work and the dipole are unchecked. About a fifth of the library was added after this comparison: most of its magnets, ordered alloys and semimetals, every crystal of over 24 atoms, and those with Pr, Nd or a noble gas.", "properties": {"valence offset": {"bar": "missed, with a mean error in a change of 0.92 eV, against a bar of 0.35 and 1.76 for predicting no change", "least_change_taken_as_resolved": "0.95 eV"}, "conduction offset": {"bar": "missed, with a mean error in a change of 0.70 eV, against a bar of 0.35 and 1.42 for predicting no change", "least_change_taken_as_resolved": "0.95 eV"}}}, "known_limit": "Our DFT code often warns that a k-mesh, which is shifted off Γ, lacks the crystal's symmetry. For 107 bulk crystals with that warning, the HSE06 gaps were within 0.1 eV of VASP's. Its effect on the slabs is untested.", "warnings": ["Nothing tests how far the two crystals would react in time, or whether this interface could be grown. Other faces, endings or oxygen contents can give very different values."], "caution": "Some of these results are doubtful; see the notes after them.", "substrate": {"formula": "MgS", "space_group": "Fm-3m", "lattice_lengths_A": [5.18, 5.18, 5.18], "face": "(100)", "cells_in_the_ending": 1, "outer_planes_before_relaxing": "MgS, MgS at 2.6 Å", "on_the_relaxed_bare_face": "each element's outermost atom lies at a depth of 0.0 Å for S and 0.2 Å for Mg", "hse06_gap_eV": 3.83, "r2scan_rvv10_gap_without_spin_orbit_coupling_eV": 3.46, "spin_orbit_coupling_included": false, "bare_ionisation_energy_eV": 5.99, "bare_electron_affinity_eV": 2.16}, "film": {"formula": "V2O5", "space_group": "P2_1/m", "lattice_lengths_A": [6.248, 3.549, 6.996], "face": "(001)", "cells_in_the_ending": 1, "outer_planes_before_relaxing": "O, VO at 1.5 Å, O₂ at 2.2 Å, V at 2.8 Å", "on_the_relaxed_bare_face": "each element's outermost atom lies at a depth of 0.0 Å for O and 1.5 Å for V", "note": "The lattice lengths are the unstrained crystal's, and the bare levels the strained film's.", "hse06_gap_eV": 2.83, "r2scan_rvv10_gap_without_spin_orbit_coupling_eV": 1.75, "spin_orbit_coupling_included": false, "bare_ionisation_energy_eV": 9.75, "bare_electron_affinity_eV": 6.92}, "fit": "3 cells of V₂O₅(001) on 5 of MgS(100), with [010] along [011], in 67.1 Å² and 196 atoms; the film is strained by +3.2% and −2.3% in the plane and −0.2% along its normal", "values": {"valence_offset_eV": -2.17, "conduction_offset_eV": -3.17, "work_of_separation_J_per_m2": 0.51, "shortest_distance_across_A": 2.05, "interface_dipole_eV": 1.59, "alignment": "staggered (type II), with the lower conduction edge in V₂O₅ and the higher valence edge in MgS"}, "standard_errors": {"valence_offset_eV": 0.2, "conduction_offset_eV": 0.2, "interface_dipole_eV": 0.2}, "definitions": {"valence_offset_eV": "The film's valence edge less the substrate's.", "conduction_offset_eV": "The film's conduction edge less the substrate's.", "work_of_separation_J_per_m2": "The energy to part the interface into two relaxed slabs, with the film still strained.", "shortest_distance_across_A": "The shortest distance between an atom of the substrate and one of the film.", "interface_dipole_eV": "How far joining raises the film's levels against the substrate's, from where a common vacuum level puts them.", "standard_errors": "Rough allowances for tied endings, a field in a slab, charge in r²SCAN's bands or a semimetal's gap on the k-mesh. They aren't statistical, and leave out the method's own error."}, "search": ["the learned potential PET-MAD, with D3's dispersion, relaxed 32 placings, and has a work of separation of 0.71 J/m² for this one", "MgS ends, before relaxing and in one cell of its face, in MgS, MgS at 2.6 Å", "V₂O₅ ends, before relaxing and in one cell of its face, in O, VO at 1.5 Å, O₂ at 2.2 Å, V at 2.8 Å"], "other_endings": [], "bonding": "shortest distance across 2.05 Å (O–Mg, the film's atom first); contacts within 1.17 times their covalent radii and 0.7 Å of both atoms' shortest: O–Mg 4.5 per nm² at 2.05–2.15 Å", "structure": {"cell_A": [[3.663, 0.0, 0.0], [0.0, 18.315, 0.0], [0.0, 0.0, 51.84]], "symbols": "Mg S Mg S Mg S Mg S Mg S Mg S Mg S Mg S Mg S Mg S Mg S Mg S Mg S Mg S Mg S Mg S Mg S Mg S Mg S Mg S Mg S Mg S Mg S Mg S Mg S Mg S Mg S Mg S Mg S Mg S Mg S Mg S Mg S Mg S Mg S O O V O O V O O V O O V O O O O V O O V O O V O O V O O O O V O O V O O V O O V O O O O V O O V O O V O O V O O O O V O O V O O V O O V O O O O V O O V O O V O O V O O O O V O O V O O V O O V O O O O V O O V O O V O O V O O O O V O O V O O V O O V O O", "substrate_atoms": 70, "positions_from_the_learned_potential_A": [[3.66, 3.66, 6.82], [1.83, 1.83, 6.63], [1.83, 1.83, 9.24], [3.66, 3.66, 9.32], [0.0, 0.0, 11.89], [1.83, 1.83, 11.89], [1.83, 1.83, 14.48], [3.66, 0.0, 14.48], [0.0, 0.0, 17.07], [1.83, 1.83, 17.07], [1.83, 1.81, 19.83], [0.0, 0.01, 19.65], [3.66, 18.24, 22.49], [1.84, 1.82, 22.37], [3.66, 7.32, 6.82], [1.83, 5.49, 6.63], [1.83, 5.49, 9.24], [3.66, 7.32, 9.32], [0.0, 3.66, 11.89], [1.83, 5.49, 11.89], [1.83, 5.49, 14.48], [3.66, 3.66, 14.48], [0.0, 3.66, 17.07], [1.83, 5.49, 17.07], [1.83, 5.48, 19.69], [0.0, 3.65, 19.65], [0.0, 3.73, 22.35], [1.83, 5.59, 22.15], [3.66, 10.99, 6.82], [1.83, 9.15, 6.63], [1.83, 9.16, 9.24], [3.66, 10.99, 9.32], [0.0, 7.33, 11.89], [1.83, 9.16, 11.89], [1.83, 9.16, 14.48], [3.66, 7.33, 14.48], [0.0, 7.33, 17.07], [1.83, 9.16, 17.07], [1.83, 9.18, 19.72], [0.0, 7.34, 19.56], [0.0, 7.36, 22.11], [1.84, 9.14, 22.22], [3.66, 14.65, 6.82], [1.83, 12.82, 6.63], [1.83, 12.82, 9.24], [3.66, 14.65, 9.32], [0.0, 10.99, 11.89], [1.83, 12.82, 11.89], [1.83, 12.82, 14.48], [3.66, 10.99, 14.48], [0.0, 10.99, 17.07], [1.83, 12.82, 17.07], [1.83, 12.82, 19.73], [0.0, 11.0, 19.63], [0.0, 11.0, 22.3], [1.84, 12.85, 22.24], [3.66, 18.31, 6.82], [1.83, 16.48, 6.63], [1.83, 16.48, 9.24], [3.66, 18.31, 9.32], [0.0, 14.65, 11.89], [1.83, 16.48, 11.89], [1.83, 16.48, 14.48], [3.66, 14.65, 14.48], [0.0, 14.65, 17.07], [1.83, 16.48, 17.07], [1.83, 16.51, 19.7], [0.0, 14.65, 19.58], [3.66, 14.63, 22.15], [1.83, 16.4, 22.17], [2.07, 7.0, 45.21], [1.9, 3.15, 43.82], [2.04, 7.41, 43.71], [0.1, 7.42, 43.14], [1.89, 5.6, 42.9], [1.89, 4.07, 42.36], [0.07, 3.79, 41.96], [1.92, 8.08, 41.49], [0.08, 7.8, 41.1], [0.07, 6.27, 40.55], [1.91, 4.45, 40.29], [0.11, 4.45, 39.74], [0.09, 8.73, 39.65], [1.92, 7.07, 38.27], [0.09, 4.76, 38.2], [1.92, 3.1, 36.82], [1.93, 7.39, 36.73], [0.09, 7.36, 36.15], [1.92, 5.52, 36.0], [1.93, 4.05, 35.36], [0.09, 3.78, 34.96], [1.92, 8.01, 34.53], [0.09, 7.74, 34.14], [0.09, 6.26, 33.5], [1.92, 4.43, 33.35], [0.09, 4.4, 32.77], [0.09, 8.7, 32.68], [1.92, 7.04, 31.29], [0.09, 4.72, 31.23], [1.92, 3.14, 29.9], [1.92, 7.37, 29.77], [0.09, 7.38, 29.17], [1.92, 5.58, 28.95], [1.92, 4.04, 28.45], [0.09, 3.76, 28.02], [1.92, 8.0, 27.5], [0.16, 7.69, 27.17], [0.12, 6.19, 26.54], [1.91, 4.35, 26.39], [3.65, 4.28, 25.87], [0.08, 8.68, 25.69], [3.65, 4.51, 24.29], [2.07, 0.9, 45.21], [1.9, 15.36, 43.82], [2.04, 1.31, 43.71], [0.1, 1.32, 43.14], [1.89, 17.81, 42.9], [1.89, 16.28, 42.36], [0.07, 16.0, 41.96], [1.92, 1.98, 41.49], [0.08, 1.69, 41.1], [0.07, 0.16, 40.55], [1.91, 16.66, 40.29], [0.11, 16.66, 39.74], [0.09, 2.63, 39.65], [1.92, 0.97, 38.27], [0.09, 16.97, 38.2], [1.92, 15.31, 36.82], [1.93, 1.29, 36.73], [0.09, 1.25, 36.15], [1.92, 17.73, 36.0], [1.93, 16.26, 35.36], [0.09, 15.99, 34.96], [1.92, 1.9, 34.53], [0.09, 1.64, 34.14], [0.09, 0.16, 33.5], [1.92, 16.64, 33.35], [0.09, 16.61, 32.77], [0.09, 2.59, 32.68], [1.92, 0.93, 31.29], [0.09, 16.93, 31.23], [1.91, 15.32, 29.85], [1.93, 1.29, 29.79], [0.09, 1.31, 29.26], [1.92, 17.79, 28.98], [1.92, 16.26, 28.43], [0.08, 15.98, 27.98], [1.93, 1.93, 27.61], [0.14, 1.62, 27.29], [0.12, 0.08, 26.8], [1.9, 16.65, 26.39], [3.61, 16.66, 25.87], [0.09, 2.49, 25.77], [3.64, 17.37, 24.43], [2.07, 13.11, 45.21], [1.9, 9.26, 43.82], [2.04, 13.52, 43.71], [0.1, 13.53, 43.14], [1.89, 11.71, 42.9], [1.89, 10.17, 42.36], [0.07, 9.9, 41.96], [1.92, 14.19, 41.49], [0.08, 13.9, 41.1], [0.07, 12.37, 40.55], [1.91, 10.56, 40.29], [0.11, 10.56, 39.74], [0.09, 14.84, 39.65], [1.92, 13.18, 38.27], [0.09, 10.86, 38.2], [1.92, 9.2, 36.82], [1.93, 13.5, 36.73], [0.09, 13.46, 36.15], [1.92, 11.63, 36.0], [1.93, 10.15, 35.36], [0.09, 9.89, 34.96], [1.92, 14.11, 34.53], [0.09, 13.85, 34.14], [0.09, 12.37, 33.5], [1.92, 10.54, 33.35], [0.09, 10.5, 32.77], [0.09, 14.8, 32.68], [1.92, 13.14, 31.29], [0.09, 10.83, 31.23], [1.92, 9.21, 29.84], [1.92, 13.48, 29.77], [0.08, 13.5, 29.17], [1.92, 11.68, 28.95], [1.92, 10.15, 28.41], [0.08, 9.88, 27.98], [1.92, 14.17, 27.49], [0.16, 13.89, 27.14], [0.11, 12.37, 26.58], [1.9, 10.5, 26.39], [3.65, 10.46, 25.86], [0.08, 14.87, 25.64], [3.66, 10.92, 24.33]], "relaxed_positions_A": [[3.66, 3.66, 6.82], [1.83, 1.83, 6.63], [1.83, 1.83, 9.24], [3.66, 3.66, 9.32], [0.0, 0.0, 11.89], [1.83, 1.83, 11.89], [1.83, 1.83, 14.48], [3.66, 0.0, 14.48], [0.0, 0.0, 17.07], [1.83, 1.83, 17.07], [1.83, 1.82, 19.84], [0.0, 0.01, 19.69], [3.67, 18.25, 22.48], [1.83, 1.83, 22.43], [3.66, 7.32, 6.82], [1.83, 5.49, 6.63], [1.83, 5.49, 9.24], [3.66, 7.32, 9.32], [0.0, 3.66, 11.89], [1.83, 5.49, 11.89], [1.83, 5.49, 14.48], [3.66, 3.66, 14.48], [0.0, 3.66, 17.07], [1.83, 5.49, 17.07], [1.83, 5.49, 19.68], [0.0, 3.65, 19.68], [0.0, 3.72, 22.35], [1.83, 5.59, 22.18], [3.66, 10.99, 6.82], [1.83, 9.15, 6.63], [1.83, 9.16, 9.24], [3.66, 10.99, 9.32], [0.0, 7.33, 11.89], [1.83, 9.16, 11.89], [1.83, 9.16, 14.48], [3.66, 7.33, 14.48], [0.0, 7.33, 17.07], [1.83, 9.16, 17.07], [1.83, 9.17, 19.71], [0.0, 7.34, 19.58], [0.0, 7.37, 22.12], [1.83, 9.14, 22.26], [3.66, 14.65, 6.82], [1.83, 12.82, 6.63], [1.83, 12.82, 9.24], [3.66, 14.65, 9.32], [0.0, 10.99, 11.89], [1.83, 12.82, 11.89], [1.83, 12.82, 14.48], [3.66, 10.99, 14.48], [0.0, 10.99, 17.07], [1.83, 12.82, 17.07], [1.83, 12.82, 19.73], [0.0, 11.0, 19.65], [0.0, 11.0, 22.28], [1.83, 12.85, 22.29], [3.66, 18.31, 6.82], [1.83, 16.48, 6.63], [1.83, 16.48, 9.24], [3.66, 18.31, 9.32], [0.0, 14.65, 11.89], [1.83, 16.48, 11.89], [1.83, 16.48, 14.48], [3.66, 14.65, 14.48], [0.0, 14.65, 17.07], [1.83, 16.48, 17.07], [1.83, 16.5, 19.7], [0.0, 14.65, 19.6], [3.67, 14.62, 22.16], [1.83, 16.41, 22.21], [2.0, 6.98, 45.22], [1.83, 3.13, 43.83], [1.97, 7.39, 43.72], [0.03, 7.4, 43.15], [1.82, 5.58, 42.91], [1.82, 4.05, 42.37], [0.0, 3.77, 41.97], [1.85, 8.06, 41.5], [0.0, 7.78, 41.11], [0.0, 6.25, 40.56], [1.84, 4.43, 40.3], [0.03, 4.43, 39.75], [0.02, 8.71, 39.66], [1.85, 7.05, 38.28], [0.02, 4.74, 38.21], [1.85, 3.08, 36.83], [1.85, 7.37, 36.74], [0.02, 7.34, 36.16], [1.85, 5.51, 36.01], [1.86, 4.03, 35.37], [0.02, 3.76, 34.97], [1.85, 7.99, 34.54], [0.02, 7.72, 34.15], [0.02, 6.25, 33.51], [1.85, 4.41, 33.36], [0.02, 4.38, 32.78], [0.02, 8.68, 32.69], [1.85, 7.02, 31.3], [0.02, 4.7, 31.24], [1.84, 3.13, 29.9], [1.85, 7.37, 29.78], [0.01, 7.38, 29.2], [1.84, 5.57, 28.97], [1.84, 4.03, 28.45], [0.01, 3.74, 28.02], [1.84, 8.02, 27.55], [0.01, 7.71, 27.17], [0.01, 6.19, 26.57], [1.84, 4.35, 26.4], [3.67, 4.3, 25.87], [0.01, 8.67, 25.7], [3.67, 4.52, 24.29], [2.0, 0.88, 45.22], [1.83, 15.34, 43.83], [1.97, 1.29, 43.72], [0.03, 1.3, 43.15], [1.82, 17.79, 42.91], [1.82, 16.26, 42.37], [0.0, 15.98, 41.97], [1.85, 1.96, 41.5], [0.0, 1.67, 41.11], [0.0, 0.14, 40.56], [1.84, 16.64, 40.3], [0.03, 16.64, 39.75], [0.02, 2.61, 39.66], [1.85, 0.95, 38.28], [0.02, 16.95, 38.21], [1.85, 15.29, 36.83], [1.85, 1.27, 36.74], [0.02, 1.24, 36.16], [1.85, 17.71, 36.01], [1.86, 16.24, 35.37], [0.02, 15.97, 34.97], [1.85, 1.88, 34.54], [0.02, 1.62, 34.15], [0.02, 0.14, 33.51], [1.85, 16.62, 33.36], [0.02, 16.59, 32.78], [0.02, 2.57, 32.69], [1.85, 0.91, 31.3], [0.02, 16.91, 31.24], [1.84, 15.31, 29.86], [1.85, 1.28, 29.79], [0.01, 1.3, 29.28], [1.84, 17.78, 29.0], [1.84, 16.25, 28.43], [0.01, 15.96, 27.98], [1.84, 1.94, 27.64], [0.01, 1.63, 27.28], [0.01, 0.08, 26.79], [1.84, 16.64, 26.4], [3.68, 16.66, 25.88], [0.01, 2.49, 25.77], [3.67, 17.34, 24.42], [2.0, 13.09, 45.22], [1.83, 9.24, 43.83], [1.97, 13.5, 43.72], [0.03, 13.51, 43.15], [1.82, 11.69, 42.91], [1.82, 10.15, 42.37], [0.0, 9.88, 41.97], [1.85, 14.17, 41.5], [0.0, 13.88, 41.11], [0.0, 12.35, 40.56], [1.84, 10.54, 40.3], [0.03, 10.54, 39.75], [0.02, 14.82, 39.66], [1.85, 13.16, 38.28], [0.02, 10.84, 38.21], [1.85, 9.18, 36.83], [1.85, 13.48, 36.74], [0.02, 13.44, 36.16], [1.85, 11.61, 36.01], [1.86, 10.13, 35.37], [0.02, 9.87, 34.97], [1.85, 14.09, 34.54], [0.02, 13.83, 34.15], [0.02, 12.35, 33.51], [1.85, 10.52, 33.36], [0.02, 10.49, 32.78], [0.02, 14.78, 32.69], [1.85, 13.12, 31.3], [0.02, 10.81, 31.24], [1.84, 9.21, 29.86], [1.86, 13.46, 29.78], [0.01, 13.5, 29.19], [1.84, 11.67, 28.97], [1.84, 10.14, 28.41], [0.01, 9.86, 27.98], [1.84, 14.17, 27.53], [0.01, 13.89, 27.14], [0.01, 12.36, 26.59], [1.84, 10.5, 26.39], [3.67, 10.48, 25.86], [0.01, 14.85, 25.65], [3.67, 10.92, 24.33]], "largest_force_eV_per_A": 0.029}, "notes_on_the_results": {"warnings": ["The slab of MgS carries a field, by which its levels are put 0.24 eV higher at the interface than in its middle. The values are less sure for that.", "In r²SCAN's narrower gaps the two crystals' bands overlap, so charge that passes between them may make the offsets too small."]}, "run_times": ["structure search with the learned potential PET-MAD and D3 (196 atoms): 405 s on 16 vCPUs (Intel Xeon).", "r²SCAN+rVV10 potentials and edges of a bulk crystal in our DFT code, 2 runs (2 to 14 atoms): 3 to 6 s each on 16 vCPUs (AMD EPYC).", "HSE06 band edges of a bulk crystal in our DFT code, 2 runs (2 to 14 atoms): 4 to 11 s each on 16 vCPUs (AMD EPYC).", "r²SCAN+rVV10 relaxation of a slab in our DFT code, 3 runs (70 to 196 atoms): 46 to 1,960 s each on 16 vCPUs (AMD EPYC, Intel Xeon).", "r²SCAN+rVV10 single point of a slab in our DFT code, 3 runs (70 to 196 atoms): 46 to 419 s each on 16 vCPUs (AMD EPYC, Intel Xeon)."]}